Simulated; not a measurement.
{"material": "amorphous Si₆₁Al₂₉Ti₁₀ oxide", "family": "silicate, aluminate and oxynitride glasses", "design": {"Al": 29, "Mg": 0, "Sr": 0, "La": 0, "Y": 0, "Sc": 0, "Ta": 0, "Ti": 10, "nitrogen": 0}, "nominal_atomic_percent": {"Si": 21.37, "Al": 10.16, "Ti": 3.5, "O": 64.97}, "method": "One small cell of this glass, which a learned potential quenched from the melt. r²SCAN in the DFT code relaxed the atoms without spin, in a cell whose volume the potential had set, and HSE06 was run on the result. A gap lies between a cell's highest filled and lowest empty levels at Γ, so tail and defect states count. The formation energy is from the elements' crystals and O₂ and N₂ molecules, with no correction. The quench is many orders of magnitude faster than any real melt's, and the glass has no hydrogen or pores, so a deposited film may be denser or lighter. This composition may crystallise or unmix when it is really melted.", "check_against_measurements": "None of these values has been checked against measurements.", "atoms_in_the_cell": {"Al": 8, "O": 52, "Si": 17, "Ti": 3}, "shows_crystalline_order": false, "formation_energy_ev_per_atom": -2.982, "r2scan_gap_ev": 3.494, "hse06_gap_ev": 4.899, "relaxation": {"converged": true, "steps": 9, "energy_change_ev": -0.148, "largest_force_left_ev_per_angstrom": 0.032}, "structure_from_the_learned_potential": {"cubic_cell_side_angstrom": 10.49, "positions_angstrom": {"Al": [[2.388, 0.235, 10.119], [5.201, 0.741, 8.593], [0.198, 8.371, 0.441], [6.161, 8.135, 7.397], [5.138, 3.82, 9.991], [0.874, 6.83, 8.173], [8.627, 1.304, 6.455], [10.071, 2.992, 3.964]], "O": [[9.003, 3.024, 2.588], [10.48, 6.863, 4.52], [4.824, 1.356, 6.761], [4.213, 10.345, 9.862], [6.697, 5.742, 5.123], [4.546, 2.546, 8.815], [5.648, 7.309, 3.333], [3.876, 5.585, 2.382], [5.476, 9.721, 7.574], [9.243, 4.879, 0.835], [6.41, 9.099, 0.212], [8.175, 7.662, 3.752], [9.719, 1.744, 5.156], [1.483, 9.303, 10.411], [9.178, 9.184, 9.993], [2.748, 2.955, 6.873], [8.879, 2.425, 10.353], [4.107, 5.913, 4.977], [5.193, 3.995, 6.52], [6.495, 8.316, 5.688], [2.886, 3.186, 2.658], [6.818, 1.109, 9.169], [10.17, 8.035, 2.047], [5.034, 3.466, 1.186], [0.088, 6.801, 9.951], [0.659, 3.174, 1.036], [9.069, 5.192, 8.69], [10.09, 9.455, 4.3], [4.142, 5.142, 9.579], [0.342, 2.789, 7.598], [1.463, 0.756, 6.126], [7.959, 6.91, 0.0], [5.203, 6.92, 8.023], [3.136, 7.917, 3.54], [2.082, 1.039, 8.635], [2.196, 10.264, 3.562], [4.229, 7.694, 10.321], [8.276, 2.663, 7.654], [4.261, 9.501, 1.808], [2.364, 1.2, 1.038], [0.795, 1.835, 3.213], [4.672, 10.044, 4.319], [9.131, 4.616, 5.64], [2.543, 6.907, 8.436], [6.813, 3.794, 9.54], [5.194, 3.835, 3.852], [0.538, 5.62, 6.852], [7.216, 0.716, 5.622], [10.373, 8.19, 7.725], [9.198, 0.09, 7.55], [7.71, 8.413, 8.341], [0.703, 4.31, 4.333]], "Si": [[5.332, 4.828, 5.139], [7.675, 8.405, 10.047], [4.749, 9.107, 0.34], [6.809, 7.248, 4.468], [7.66, 2.479, 9.239], [0.061, 5.447, 5.252], [3.989, 6.638, 9.064], [9.516, 3.305, 1.099], [4.274, 3.986, 2.479], [1.634, 1.832, 7.34], [9.28, 9.192, 8.24], [4.304, 2.842, 7.202], [9.189, 5.894, 10.121], [4.141, 6.678, 3.524], [1.733, 2.33, 1.934], [9.765, 8.011, 3.605], [3.553, 9.475, 3.274]], "Ti": [[0.742, 0.381, 4.504], [5.681, 10.407, 5.77], [9.597, 4.079, 7.349]]}}, "structure_relaxed_by_dft": {"cubic_cell_side_angstrom": 10.49, "positions_angstrom": {"Al": [[2.374, 0.252, 10.1], [5.211, 0.738, 8.58], [0.224, 8.364, 0.466], [6.173, 8.122, 7.408], [5.109, 3.815, 10.012], [0.912, 6.847, 8.161], [8.608, 1.293, 6.44], [10.048, 2.927, 3.904]], "O": [[8.963, 2.982, 2.553], [0.04, 6.858, 4.526], [4.846, 1.346, 6.77], [4.2, 10.339, 9.832], [6.657, 5.739, 5.11], [4.551, 2.548, 8.803], [5.652, 7.331, 3.325], [3.918, 5.576, 2.336], [5.51, 9.715, 7.574], [9.271, 4.882, 0.869], [6.409, 9.082, 0.161], [8.2, 7.64, 3.814], [9.686, 1.747, 5.147], [1.484, 9.315, 10.417], [9.188, 9.172, 9.983], [2.764, 2.942, 6.839], [8.88, 2.446, 10.318], [4.092, 5.94, 4.937], [5.168, 4.018, 6.519], [6.474, 8.305, 5.696], [2.84, 3.226, 2.666], [6.814, 1.106, 9.176], [10.162, 8.039, 2.066], [5.006, 3.408, 1.191], [0.111, 6.808, 9.964], [0.646, 3.134, 1.032], [9.086, 5.208, 8.723], [10.125, 9.443, 4.324], [4.106, 5.146, 9.63], [0.343, 2.82, 7.535], [1.467, 0.755, 6.11], [7.977, 6.908, 0.029], [5.256, 6.929, 8.129], [3.137, 7.919, 3.44], [2.036, 1.066, 8.625], [2.222, 10.259, 3.55], [4.199, 7.697, 10.395], [8.236, 2.653, 7.644], [4.302, 9.575, 1.797], [2.411, 1.219, 1.023], [0.786, 1.79, 3.185], [4.679, 10.021, 4.325], [9.086, 4.747, 5.777], [2.577, 6.959, 8.445], [6.782, 3.794, 9.556], [5.158, 3.828, 3.854], [0.596, 5.623, 6.867], [7.203, 0.689, 5.582], [10.411, 8.212, 7.714], [9.189, 0.074, 7.531], [7.738, 8.39, 8.331], [0.581, 4.28, 4.357]], "Si": [[5.286, 4.833, 5.126], [7.689, 8.392, 10.029], [4.753, 9.126, 0.33], [6.796, 7.243, 4.467], [7.637, 2.486, 9.248], [0.047, 5.451, 5.301], [4.0, 6.648, 9.124], [9.514, 3.29, 1.086], [4.258, 3.97, 2.468], [1.63, 1.851, 7.31], [9.298, 9.183, 8.233], [4.312, 2.832, 7.195], [9.22, 5.901, 10.165], [4.147, 6.68, 3.475], [1.74, 2.319, 1.922], [9.786, 8.005, 3.637], [3.586, 9.476, 3.254]], "Ti": [[0.78, 0.373, 4.484], [5.68, 10.394, 5.779], [9.557, 4.083, 7.388]]}}, "run_times": ["a learned potential's quench at 7 K/ps in LAMMPS, 4 melts to a run, 4 runs (397 to 402 atoms): 4,614 to 5,121 s each on 4 vCPUs (AMD EPYC).", "a learned potential's quench of 6 small cells in LAMMPS (80 atoms): 282 s on 4 vCPUs (AMD EPYC).", "r²SCAN relaxation, 6 runs (77 to 80 atoms): 25 to 66 s each on 16 vCPUs (AMD EPYC, Intel Xeon).", "r²SCAN single point, 6 runs (77 to 80 atoms): 8 to 13 s each on 16 vCPUs (AMD EPYC).", "HSE06 single point, 6 runs (77 to 80 atoms): 17 to 24 s each on 16 vCPUs (AMD EPYC, Intel Xeon)."]}